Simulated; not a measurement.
{"series": "Core-level shifts of B in zinc-blende GaAs", "what_changes": "its site, its partner and the charge", "about": "These values are gathered from the members' own records, and the series may have further members that aren't given here. A pair of members is compared in the methods that have both. The methods disagree on it if two put it in opposite orders, each by more than any stated margin, and it's otherwise too close to tell if one is within that margin. Signs are counted likewise. A percentage is null where the mean size is within the margin. Agreement between methods doesn't show that they're right.", "quantities": [{"quantity": "its B 1s shift, against the line of B_Ga(0) in the same crystal, in eV", "methods_and_checks": ["Each is a ΔSCF shift in VASP, with a whole core hole, on r²SCAN's structure in a cell of 216 sites, and is positive for a higher binding energy. A small v is a vacancy. This method missed its lab check: r²SCAN's shifts of hosts' atoms were a mean 56% off those measured for the same bonds at surfaces, at interfaces and in films, mostly too large at charged defects and too small at neutral ones, and its shifts of guests were 89% off. That of Si–H in silicon had the wrong sign, and no metal's line was checked. In our test on one pair of gas molecules, the frozen core of this PAW file for B made the B 1s shift 7% larger than all-electron ΔSCF's in PySCF. With one k-point, atoms that should be alike beside a deep defect in silicon can differ in their places and shifts, and the most shifted of them is the one given. This host's narrow gap probably gives it the same error."], "members": [{"member": "As_Ga–B_Ga(+2)", "note": "The B has 4 As at 2.15 to 2.20 Å.", "r²SCAN": 0.51, "HSE06": 0.53, "PBEsol": 0.48}, {"member": "As_Ga–B_Ga(0)", "note": "The B has 4 As at 2.10 to 2.18 Å.", "r²SCAN": -0.27, "HSE06": -0.28, "PBEsol": -0.23}, {"member": "B_As(-2)", "note": "The B has 4 Ga at 2.08 Å.", "r²SCAN": -3.25, "HSE06": -3.32, "PBEsol": -2.95}, {"member": "B_Ga–Cu_Ga(-2)", "note": "The B has 4 As at 2.14 to 2.18 Å.", "r²SCAN": -0.6, "HSE06": -0.6, "PBEsol": -0.56}, {"member": "B_Ga–Cu_Ga(0)", "note": "The B has 4 As at 2.13 to 2.18 Å. In the search for starts, another spin was too close to this closed shell to tell which is lower. In r²SCAN a triplet of B_Ga–Cu_Ga(0) lies 0.09 eV above the closed shell, at its structure, so the closed shell may not be the ground state. With the hole the lowest empty level lies only 0.15 eV in r²SCAN and 0.12 eV in PBEsol above the highest filled one, at this k-point, and the far atoms feel only part of the charge that they do of a hole in the perfect crystal (75% in HSE06 and 68% in PBEsol). So some charge may have fallen towards that hole, or another final state may lie close by, and this shift is less sure.", "r²SCAN": -0.22, "HSE06": -0.21, "PBEsol": -0.21}, {"member": "B_Ga–H_i(+1)", "note": "The B has 4 As at 2.14 to 2.17 Å.", "r²SCAN": 0.21, "HSE06": 0.21, "PBEsol": 0.19}, {"member": "B_Ga–H_i(-1)", "note": "The B has 1 H at 1.20 Å and 3 As at 2.13 Å.", "r²SCAN": -1.23, "HSE06": -1.28, "PBEsol": -1.2}, {"member": "B_Ga–Mg_Ga(-1)", "note": "The B has 4 As at 2.13 to 2.18 Å.", "r²SCAN": -0.29, "HSE06": -0.3, "PBEsol": -0.28}, {"member": "B_Ga–O_As(+1)", "note": "The B has 1 O at 1.32 Å and 2 As at 2.15 Å.", "r²SCAN": 0.89, "HSE06": 0.95, "PBEsol": 0.73}, {"member": "B_Ga–O_As(-1)", "note": "The B has 1 O at 1.31 Å and 2 As at 2.13 Å.", "r²SCAN": 0.35, "HSE06": 0.39, "PBEsol": 0.21}, {"member": "B_Ga–Sn_Ga(+1)", "note": "The B has 4 As at 2.16 to 2.17 Å.", "r²SCAN": 0.26, "HSE06": 0.26, "PBEsol": 0.24}, {"member": "B_Ga–Te_As(+1)", "note": "The B has 3 As at 2.15 Å and 1 Te at 2.39 Å. With the hole the far atoms feel only part of the charge that they do of a hole in the perfect crystal (67% in r²SCAN). So some charge may have fallen towards that hole, or another final state may lie close by, and this shift is less sure.", "r²SCAN": 0.45, "HSE06": 0.48, "PBEsol": 0.42}, {"member": "B_Ga–Zn_Ga(-1)", "note": "The B has 4 As at 2.15 to 2.18 Å.", "r²SCAN": -0.29, "HSE06": -0.3, "PBEsol": -0.27}, {"member": "B_Ga–v_Ga(-3)", "note": "The B has 4 As at 2.13 to 2.19 Å.", "r²SCAN": -0.92, "HSE06": -0.93, "PBEsol": -0.86}], "agreement": {"margin": 0.1, "all methods": {"on_each_member's_sign": {"agree": 14, "disagree": 0}, "on_each_pair's_order": {"agree": 80, "disagree": 0, "too_close_to_tell": 11}}, "HSE06 against r²SCAN": {"on_each_member's_sign": {"agree": 14, "disagree": 0}, "on_each_pair's_order": {"agree": 81, "disagree": 0, "too_close_to_tell": 10}, "mean_difference": 0.0, "mean_absolute_difference_as_percent_of_the_mean_size": 3.3, "mean_absolute_difference_in_changes_between_members_as_percent_of_their_mean_size": 3.5}, "PBEsol against r²SCAN": {"on_each_member's_sign": {"agree": 14, "disagree": 0}, "on_each_pair's_order": {"agree": 80, "disagree": 0, "too_close_to_tell": 11}, "mean_difference": 0.00786, "mean_absolute_difference_as_percent_of_the_mean_size": 9.3, "mean_absolute_difference_in_changes_between_members_as_percent_of_their_mean_size": 10.0}}}]}